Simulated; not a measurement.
{"formula": "Bi(TeO3)F", "space_group": "Pca2_1", "property": "infrared spectrum", "method": {"name": "r²SCAN, from the harmonic vibrations at Γ and the Born charges", "program": "dft", "known_error": "In our tests of r²SCAN on 200 measured infrared and Raman lines of 41 crystals, half of the frequencies were within 1.6% and nine in ten within 7%, soft ones worst, but no intensity was compared with a measurement."}, "notes": ["By symmetry, the optical modes are 18A2, seen in Raman spectra alone; and 17A1 + 17B1 + 17B2, seen in both Raman and infrared spectra.", "Only a few kinds of bond are examined in naming a mode's motion, so it may also stretch others.", "The lines are at their harmonic, transverse frequencies. Stability away from Γ wasn't calculated. Intensities are areas, averaged over directions and for a mole of the formula as it's written. A relative one has the largest as 100, and is null where symmetry forbids the line. Brackets give the direction of the field that is absorbed. Only the main shares of the kinetic energy are given.", "r²SCAN can greatly overstate the polar distortion of a salt of Pb or Bi, and the frequencies and the static permittivity may then be well off.", "The values leave out spin–orbit coupling.", "The remaining notes are on the crystal's structure and ground state.", "With spin–orbit coupling a gap in r²SCAN is usually too narrow, so it needn't be nearer the real one than the gap without."], "caution": "Some of these results are doubtful; see the notes after them.", "values": {"infrared_active_lines": 51, "strongest_line_cm-1": 600, "its_intensity_km_per_mol": 532, "total_intensity_km_per_mol": 4778, "highest_polar_longitudinal_frequency_cm-1": 767, "lines": [{"frequency_cm-1": 35, "symmetry": "A1 (∥ c)", "relative_intensity": 10, "raman_active": true, "kinetic_energy": "Bi 69%, F 16%"}, {"frequency_cm-1": 36, "symmetry": "B2 (∥ b)", "relative_intensity": 0, "raman_active": true, "kinetic_energy": "Bi 83%"}, {"frequency_cm-1": 48, "symmetry": "A2", "relative_intensity": null, "raman_active": true, "kinetic_energy": "Bi 65%, Te 24%"}, {"frequency_cm-1": 56, "symmetry": "A1 (∥ c)", "relative_intensity": 5, "raman_active": true, "kinetic_energy": "Te 44%, Bi 38%"}, {"frequency_cm-1": 63, "symmetry": "A2", "relative_intensity": null, "raman_active": true, "kinetic_energy": "Bi 49%, Te 41%"}, {"frequency_cm-1": 70, "symmetry": "B1 (∥ a)", "relative_intensity": 4, "raman_active": true, "kinetic_energy": "Bi 52%, Te 27%"}, {"frequency_cm-1": 72, "symmetry": "B2 (∥ b)", "relative_intensity": 0, "raman_active": true, "kinetic_energy": "Te 68%, O 21%", "motion": "shifts TeO₃ groups"}, {"frequency_cm-1": 73, "symmetry": "A1 (∥ c)", "relative_intensity": 13, "raman_active": true, "kinetic_energy": "Bi 66%, Te 15%"}, {"frequency_cm-1": 88, "symmetry": "B1 (∥ a)", "relative_intensity": 23, "raman_active": true, "kinetic_energy": "F 43%, Bi 33%"}, {"frequency_cm-1": 90, "symmetry": "B2 (∥ b)", "relative_intensity": 0, "raman_active": true, "kinetic_energy": "Bi 88%"}, {"frequency_cm-1": 97, "symmetry": "B1 (∥ a)", "relative_intensity": 0, "raman_active": true, "kinetic_energy": "Te 42%, O 34%, Bi 23%"}, {"frequency_cm-1": 99, "symmetry": "A2", "relative_intensity": null, "raman_active": true, "kinetic_energy": "Bi 70%, F 21%"}, {"frequency_cm-1": 109, "symmetry": "A1 (∥ c)", "relative_intensity": 22, "raman_active": true, "kinetic_energy": "Bi 39%, Te 33%, O 18%"}, {"frequency_cm-1": 110, "symmetry": "A2", "relative_intensity": null, "raman_active": true, "kinetic_energy": "F 37%, Te 28%, Bi 20%"}, {"frequency_cm-1": 114, "symmetry": "B1 (∥ a)", "relative_intensity": 0, "raman_active": true, "kinetic_energy": "Te 49%, Bi 32%", "motion": "shifts TeO₃ groups"}, {"frequency_cm-1": 114, "symmetry": "B2 (∥ b)", "relative_intensity": 0, "raman_active": true, "kinetic_energy": "Te 47%, Bi 21%, F 17%"}, {"frequency_cm-1": 122, "symmetry": "B1 (∥ a)", "relative_intensity": 17, "raman_active": true, "kinetic_energy": "Bi 48%, F 26%, O 15%"}, {"frequency_cm-1": 122, "symmetry": "A2", "relative_intensity": null, "raman_active": true, "kinetic_energy": "Te 69%, O 20%", "motion": "shifts TeO₃ groups"}, {"frequency_cm-1": 123, "symmetry": "A1 (∥ c)", "relative_intensity": 9, "raman_active": true, "kinetic_energy": "F 47%, Te 36%"}, {"frequency_cm-1": 123, "symmetry": "B2 (∥ b)", "relative_intensity": 2, "raman_active": true, "kinetic_energy": "F 54%, Te 36%"}, {"frequency_cm-1": 132, "symmetry": "A1 (∥ c)", "relative_intensity": 14, "raman_active": true, "kinetic_energy": "Te 41%, O 27%, F 17%"}, {"frequency_cm-1": 135, "symmetry": "A2", "relative_intensity": null, "raman_active": true, "kinetic_energy": "Te 40%, Bi 35%, O 23%"}, {"frequency_cm-1": 141, "symmetry": "B2 (∥ b)", "relative_intensity": 0, "raman_active": true, "kinetic_energy": "O 44%, F 30%, Te 16%"}, {"frequency_cm-1": 149, "symmetry": "B2 (∥ b)", "relative_intensity": 62, "raman_active": true, "kinetic_energy": "Bi 38%, F 29%, O 18%"}, {"frequency_cm-1": 151, "symmetry": "B1 (∥ a)", "relative_intensity": 1, "raman_active": true, "kinetic_energy": "Te 47%, Bi 36%"}, {"frequency_cm-1": 152, "symmetry": "A2", "relative_intensity": null, "raman_active": true, "kinetic_energy": "Bi 29%, Te 29%, F 29%"}, {"frequency_cm-1": 166, "symmetry": "A1 (∥ c)", "relative_intensity": 59, "raman_active": true, "kinetic_energy": "Te 36%, F 35%, O 26%"}, {"frequency_cm-1": 168, "symmetry": "A2", "relative_intensity": null, "raman_active": true, "kinetic_energy": "O 72%, F 15%", "motion": "turns TeO₃ groups"}, {"frequency_cm-1": 185, "symmetry": "B1 (∥ a)", "relative_intensity": 0, "raman_active": true, "kinetic_energy": "O 74%, Te 16%", "motion": "turns TeO₃ groups"}, {"frequency_cm-1": 185, "symmetry": "B2 (∥ b)", "relative_intensity": 0, "raman_active": true, "kinetic_energy": "O 65%, F 19%", "motion": "turns TeO₃ groups"}, {"frequency_cm-1": 192, "symmetry": "A1 (∥ c)", "relative_intensity": 9, "raman_active": true, "kinetic_energy": "O 76%, F 20%", "motion": "turns TeO₃ groups"}, {"frequency_cm-1": 199, "symmetry": "B1 (∥ a)", "relative_intensity": 5, "raman_active": true, "kinetic_energy": "O 56%, F 31%"}, {"frequency_cm-1": 205, "symmetry": "A2", "relative_intensity": null, "raman_active": true, "kinetic_energy": "O 67%, Bi 17%, F 15%"}, {"frequency_cm-1": 218, "symmetry": "B1 (∥ a)", "relative_intensity": 75, "raman_active": true, "kinetic_energy": "O 65%, F 18%"}, {"frequency_cm-1": 224, "symmetry": "A2", "relative_intensity": null, "raman_active": true, "kinetic_energy": "F 69%, O 28%", "motion": "stretches Bi–F"}, {"frequency_cm-1": 228, "symmetry": "B2 (∥ b)", "relative_intensity": 30, "raman_active": true, "kinetic_energy": "O 80%", "motion": "turns TeO₃ groups"}, {"frequency_cm-1": 238, "symmetry": "A1 (∥ c)", "relative_intensity": 1, "raman_active": true, "kinetic_energy": "O 91%", "motion": "turns TeO₃ groups"}, {"frequency_cm-1": 245, "symmetry": "A1 (∥ c)", "relative_intensity": 0, "raman_active": true, "kinetic_energy": "O 79%, F 17%"}, {"frequency_cm-1": 248, "symmetry": "B1 (∥ a)", "relative_intensity": 1, "raman_active": true, "kinetic_energy": "F 58%, O 36%", "motion": "stretches Bi–F"}, {"frequency_cm-1": 257, "symmetry": "A1 (∥ c)", "relative_intensity": 0, "raman_active": true, "kinetic_energy": "F 93%", "motion": "stretches Bi–F"}, {"frequency_cm-1": 262, "symmetry": "B2 (∥ b)", "relative_intensity": 2, "raman_active": true, "kinetic_energy": "F 87%", "motion": "stretches Bi–F"}, {"frequency_cm-1": 272, "symmetry": "B2 (∥ b)", "relative_intensity": 5, "raman_active": true, "kinetic_energy": "O 78%, F 21%", "motion": "turns TeO₃ groups"}, {"frequency_cm-1": 276, "symmetry": "A2", "relative_intensity": null, "raman_active": true, "kinetic_energy": "O 66%, F 25%", "motion": "turns TeO₃ groups"}, {"frequency_cm-1": 281, "symmetry": "A2", "relative_intensity": null, "raman_active": true, "kinetic_energy": "O 69%, F 23%", "motion": "bends TeO₃ groups"}, {"frequency_cm-1": 293, "symmetry": "B1 (∥ a)", "relative_intensity": 6, "raman_active": true, "kinetic_energy": "O 57%, F 38%"}, {"frequency_cm-1": 312, "symmetry": "A1 (∥ c)", "relative_intensity": 0, "raman_active": true, "kinetic_energy": "O 90%", "motion": "stretches Bi–O"}, {"frequency_cm-1": 317, "symmetry": "B2 (∥ b)", "relative_intensity": 1, "raman_active": true, "kinetic_energy": "O 92%", "motion": "bends TeO₃ groups"}, {"frequency_cm-1": 339, "symmetry": "A2", "relative_intensity": null, "raman_active": true, "kinetic_energy": "O 74%, F 22%", "motion": "bends TeO₃ groups"}, {"frequency_cm-1": 370, "symmetry": "B1 (∥ a)", "relative_intensity": 0, "raman_active": true, "kinetic_energy": "O 87%", "motion": "bends TeO₃ groups"}, {"frequency_cm-1": 376, "symmetry": "A1 (∥ c)", "relative_intensity": 0, "raman_active": true, "kinetic_energy": "O 91%", "motion": "bends TeO₃ groups"}, {"frequency_cm-1": 388, "symmetry": "B2 (∥ b)", "relative_intensity": 12, "raman_active": true, "kinetic_energy": "O 89%", "motion": "bends TeO₃ groups"}, {"frequency_cm-1": 393, "symmetry": "A1 (∥ c)", "relative_intensity": 37, "raman_active": true, "kinetic_energy": "O 83%", "motion": "bends TeO₃ groups"}, {"frequency_cm-1": 397, "symmetry": "B1 (∥ a)", "relative_intensity": 6, "raman_active": true, "kinetic_energy": "O 63%, F 31%"}, {"frequency_cm-1": 402, "symmetry": "A2", "relative_intensity": null, "raman_active": true, "kinetic_energy": "O 75%, F 20%", "motion": "bends TeO₃ groups"}, {"frequency_cm-1": 414, "symmetry": "B2 (∥ b)", "relative_intensity": 21, "raman_active": true, "kinetic_energy": "O 88%", "motion": "bends TeO₃ groups"}, {"frequency_cm-1": 427, "symmetry": "B1 (∥ a)", "relative_intensity": 29, "raman_active": true, "kinetic_energy": "O 87%", "motion": "bends TeO₃ groups"}, {"frequency_cm-1": 433, "symmetry": "A2", "relative_intensity": null, "raman_active": true, "kinetic_energy": "O 87%", "motion": "bends TeO₃ groups"}, {"frequency_cm-1": 600, "symmetry": "B1 (∥ a)", "relative_intensity": 100, "raman_active": true, "kinetic_energy": "O 88%", "motion": "stretches Te–O antisymmetrically"}, {"frequency_cm-1": 602, "symmetry": "A2", "relative_intensity": null, "raman_active": true, "kinetic_energy": "O 85%", "motion": "stretches Te–O antisymmetrically"}, {"frequency_cm-1": 606, "symmetry": "B2 (∥ b)", "relative_intensity": 93, "raman_active": true, "kinetic_energy": "O 87%", "motion": "stretches Te–O antisymmetrically"}, {"frequency_cm-1": 612, "symmetry": "A1 (∥ c)", "relative_intensity": 21, "raman_active": true, "kinetic_energy": "O 88%", "motion": "stretches Te–O antisymmetrically"}, {"frequency_cm-1": 628, "symmetry": "A2", "relative_intensity": null, "raman_active": true, "kinetic_energy": "O 91%", "motion": "stretches Te–O antisymmetrically"}, {"frequency_cm-1": 636, "symmetry": "B1 (∥ a)", "relative_intensity": 46, "raman_active": true, "kinetic_energy": "O 89%", "motion": "stretches Te–O antisymmetrically"}, {"frequency_cm-1": 643, "symmetry": "A1 (∥ c)", "relative_intensity": 34, "raman_active": true, "kinetic_energy": "O 90%", "motion": "stretches Te–O antisymmetrically"}, {"frequency_cm-1": 677, "symmetry": "B2 (∥ b)", "relative_intensity": 97, "raman_active": true, "kinetic_energy": "O 90%", "motion": "stretches Te–O antisymmetrically"}, {"frequency_cm-1": 728, "symmetry": "A2", "relative_intensity": null, "raman_active": true, "kinetic_energy": "O 93%", "motion": "stretches Te–O symmetrically"}, {"frequency_cm-1": 732, "symmetry": "A1 (∥ c)", "relative_intensity": 13, "raman_active": true, "kinetic_energy": "O 94%", "motion": "stretches Te–O symmetrically"}, {"frequency_cm-1": 733, "symmetry": "B2 (∥ b)", "relative_intensity": 9, "raman_active": true, "kinetic_energy": "O 94%", "motion": "stretches Te–O symmetrically"}, {"frequency_cm-1": 741, "symmetry": "B1 (∥ a)", "relative_intensity": 2, "raman_active": true, "kinetic_energy": "O 93%", "motion": "stretches Te–O symmetrically"}]}, "structure": {"cell": {"a": 6.718, "b": 7.147, "c": 7.597}, "sites": [["Bi", "4a", 0.1512, 0.1601, 0], ["Te", "4a", 0.1893, 0.6453, 0.1773], ["O", "4a", 0.0582, 0.2309, 0.7041], ["O", "4a", 0.0871, 0.4667, 0.0174], ["O", "4a", 0.2042, 0.8239, 0.5195], ["F", "4a", 0.0748, 0.1579, 0.3124]], "relaxed_in": "r²SCAN", "starting_structure": "a guess, made by putting other elements into another crystal's structure, and relaxing or resizing it with learned potentials"}, "ground_state": {"method": "r²SCAN", "program": "dft", "energy_above_hull_meV_per_atom": 0, "magnetic_order": "none"}, "notes_on_the_results": {"notes": ["The second strongest line, at 677 cm⁻¹, is 97% as strong as the strongest, so a small error could make them change places.", "The Born charges, as means over directions and each element's atoms, are 4.96 for Bi, 3.65 for Te, −2.30 for O and −1.72 for F. A line's dipole needn't follow from the mean Born charges, since their principal values run from 2.48 to 4.42 for Te, from −4.02 to −1.14 for O and from −2.72 to −0.89 for F.", "The remaining notes are on the crystal's structure and ground state.", "Without spin–orbit coupling, a wide gap in r²SCAN of an oxide of Bi is typically within about 10% of the measured edge of absorption."]}, "run_times": {"this_property": ["r²SCAN DFPT Γ-point phonons, permittivity and Born charges with their ground state (24 atoms, 36 k-points, further k-points of its own for the field's response): 2.2 min on 16 vCPUs (Intel Xeon).", "r²SCAN DFPT Γ-point phonons with their ground state (24 atoms, 96 k-points): 4.8 min on 16 vCPUs (Intel Xeon).", "Together these used 1.8 vCPU-hours."]}}